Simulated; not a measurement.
{"material": "Fm-3m MgS(100) on F-43m AlP(100)", "family": "junctions of semiconductors and insulators", "design": {"substrate": "AlP", "film": "MgS", "fit": 1}, "method": "One abrupt interface between two stoichiometric slabs in vacuum, at 0 K, with the film strained to the substrate. Indices are on the axes of each space group's standard setting. Each crystal was relaxed beforehand in r²SCAN+rVV10 in VASP. The learned potential PET-MAD ranked its faces and endings, and with D3 chose the arrangement, and but for magnetic metals and some other magnets set the film's thinning and inner displacements and each slab's far face, which DFT holds as they are. r²SCAN+rVV10 in our DFT code (PAW, 480 eV, dipole correction) relaxed up to 6 Å on each side of the interface, and the same atoms of each slab alone, for up to three pairs of endings. The values are those of the pair with the highest work of separation less the cost of its two cuts, which is the potential's less what the bare slabs gain in DFT. Band edges are those of the unstrained bulk crystals in HSE06, plus any spin–orbit shift from r²SCAN in VASP, lined up by the atoms' potentials in each slab's middle, and followed to the interface along any field there.", "check_against_measurements": {"summary": "The valence offsets were compared with published measurements on 103 pairs, whatever face was measured, and the conduction offsets on 40, many of them derived from measured gaps. They were 0.91 and 0.93 eV off (root mean square). Half of the valence offsets were within 0.38 eV, but 19 missed by over 1 eV, and the worst by 3.9 eV. Sorted afterwards, those with a face that is said to be made neutral by a partly filled plane, or with a warning of a field, did no better than predicting no change, and those with a gap of over 6 eV were about 1.2 eV off. The work and the dipole are unchecked. About a fifth of the library was added after this comparison: most of its magnets, ordered alloys and semimetals, every crystal of over 24 atoms, and those with Pr, Nd or a noble gas.", "properties": {"valence offset": {"bar": "missed, with a mean error in a change of 0.92 eV, against a bar of 0.35 and 1.76 for predicting no change", "least_change_taken_as_resolved": "0.95 eV"}, "conduction offset": {"bar": "missed, with a mean error in a change of 0.70 eV, against a bar of 0.35 and 1.42 for predicting no change", "least_change_taken_as_resolved": "0.95 eV"}}}, "known_limit": "Our DFT code often warns that a k-mesh, which is shifted off Γ, lacks the crystal's symmetry. For 107 bulk crystals with that warning, the HSE06 gaps were within 0.1 eV of VASP's. Its effect on the slabs is untested.", "warnings": ["Nothing tests how far the two crystals would react in time, or whether this interface could be grown. Other faces, endings or oxygen contents can give very different values."], "caution": "Some of these results are doubtful; see the notes after them.", "substrate": {"formula": "AlP", "space_group": "F-43m", "lattice_lengths_A": [5.464, 5.464, 5.464], "face": "(100)", "cells_in_the_ending": 2, "outer_planes_before_relaxing": "Al, P₂ at 1.4 Å, Al₂ at 2.7 Å", "on_the_relaxed_bare_face": "each element's outermost atom lies at a depth of 0.0 Å for Al and 0.0 Å for P", "hse06_gap_eV": 2.27, "r2scan_rvv10_gap_without_spin_orbit_coupling_eV": 1.86, "spin_orbit_coupling_included": false, "bare_ionisation_energy_eV": 6.11, "bare_electron_affinity_eV": 3.85}, "film": {"formula": "MgS", "space_group": "Fm-3m", "lattice_lengths_A": [5.18, 5.18, 5.18], "face": "(100)", "cells_in_the_ending": 1, "outer_planes_before_relaxing": "MgS, MgS at 2.6 Å", "on_the_relaxed_bare_face": "each element's outermost atom lies at a depth of 0.0 Å for S and 0.2 Å for Mg", "note": "The lattice lengths are the unstrained crystal's, and the bare levels the strained film's.", "hse06_gap_eV": 3.83, "r2scan_rvv10_gap_without_spin_orbit_coupling_eV": 3.46, "spin_orbit_coupling_included": false, "bare_ionisation_energy_eV": 6.0, "bare_electron_affinity_eV": 2.17}, "fit": "9 cells of MgS(100) on 8 of AlP(100), with [01-1] along [001], in 119.4 Å² and 238 atoms; the film is strained by −0.6% and −0.6% in the plane and +0.5% along its normal", "values": {"valence_offset_eV": -1.31, "conduction_offset_eV": 0.26, "work_of_separation_J_per_m2": 0.67, "shortest_distance_across_A": 2.31, "interface_dipole_eV": -1.42, "alignment": "straddling (type I), with the lower conduction edge in AlP and the higher valence edge in AlP"}, "standard_errors": {}, "definitions": {"valence_offset_eV": "The film's valence edge less the substrate's.", "conduction_offset_eV": "The film's conduction edge less the substrate's.", "work_of_separation_J_per_m2": "The energy to part the interface into two relaxed slabs, with the film still strained.", "shortest_distance_across_A": "The shortest distance between an atom of the substrate and one of the film.", "interface_dipole_eV": "How far joining raises the film's levels against the substrate's, from where a common vacuum level puts them."}, "search": ["the learned potential PET-MAD, with D3's dispersion, relaxed 32 placings of 2 pairs of endings, and has a work of separation of 0.70 J/m² for this one", "AlP(100) is made neutral by a partly filled outer plane, and ends, before relaxing and in 2 cells of its face, in Al, P₂ at 1.4 Å, Al₂ at 2.7 Å", "MgS ends, before relaxing and in one cell of its face, in MgS, MgS at 2.6 Å"], "other_endings": ["in the same DFT with AlP ending in P, Al₂ at 1.4 Å, P₂ at 2.7 Å, which ranks 0.70 J/m² behind: valence offset +0.24 eV, conduction offset +1.81 eV, dipole −1.13 eV and work of separation 0.28 J/m², with a bare ionisation energy of 7.37 eV for AlP and S–P nearest across (its joined cell's furthest atom, of S, moved 0.84 Å; less sure, for states deep in a bare slab's gap)"], "bonding": "shortest distance across 2.31 Å (S–Al, the film's atom first); contacts within 1.17 times their covalent radii and 0.7 Å of both atoms' shortest: S–Al 3.3 per nm² at 2.31–2.32 Å, Mg–P 1.7 per nm² at 2.62–2.63 Å, Mg–Al 1.7 per nm² at 3.00 Å", "structure": {"cell_A": [[7.727, 7.727, 0.0], [-7.727, 7.727, 0.0], [0.0, 0.0, 50.4]], "symbols": "Al P P Al Al P P Al Al P P Al Al P P Al Al P P Al Al P P Al Al P P Al Al P P Al Al P P Al Al P P Al Al P P Al Al P P Al Al P P Al Al P P Al Al P P Al Al P P Al Al P P Al Al P P Al Al P P Al Al P P Al Al P P Al Al P P Al Al P P Al Al P P Al Al P P Al Al P P Al Al P P Al Al P P Al Mg S Mg S Mg S Mg S Mg S Mg S Mg S Mg S Mg S Mg S Mg S Mg S Mg S Mg S Mg S Mg S Mg S Mg S Mg S Mg S Mg S Mg S Mg S Mg S Mg S Mg S Mg S Mg S Mg S Mg S Mg S Mg S Mg S Mg S Mg S Mg S Mg S Mg S Mg S Mg S Mg S Mg S Mg S Mg S Mg S Mg S Mg S Mg S Mg S Mg S Mg S Mg S Mg S Mg S Mg S Mg S Mg S Mg S Mg S Mg S Mg S Mg S Mg S", "substrate_atoms": 112, "positions_from_the_learned_potential_A": [[-5.79, 9.66, 7.6], [-1.93, 3.62, 7.58], [1.93, 4.12, 7.58], [-7.73, 7.73, 8.98], [-0.0, 3.86, 8.99], [-0.02, 5.79, 10.37], [0.02, 1.93, 10.38], [-1.93, 5.8, 11.75], [5.8, 9.66, 11.73], [-1.93, 3.86, 13.1], [1.93, 3.86, 13.1], [-3.86, 3.86, 14.47], [0.0, 3.86, 14.47], [0.0, 5.8, 15.83], [0.0, 1.93, 15.83], [1.93, 1.93, 17.2], [-1.93, 1.93, 17.2], [-1.93, 3.86, 18.57], [1.93, 3.86, 18.57], [3.86, 11.59, 19.94], [-0.0, 3.96, 19.93], [-0.0, 5.81, 21.45], [-0.0, 1.99, 21.14], [-1.98, 5.78, 22.84], [-1.91, 1.98, 22.52], [-2.15, 3.72, 24.09], [2.15, 3.72, 24.09], [-0.0, 3.36, 24.67], [-1.93, 5.8, 7.6], [-5.79, 7.48, 7.58], [-1.93, 7.98, 7.58], [-3.86, 3.86, 8.98], [-3.86, 7.72, 8.99], [-3.88, 9.66, 10.37], [-3.85, 5.79, 10.38], [-5.79, 9.66, 11.75], [1.93, 13.52, 11.73], [-5.8, 7.73, 13.1], [-1.93, 7.73, 13.1], [-7.73, 7.73, 14.47], [-3.86, 7.73, 14.47], [-3.86, 9.66, 15.83], [-3.86, 5.8, 15.83], [-1.93, 5.8, 17.2], [-5.8, 5.8, 17.2], [-5.8, 7.73, 18.57], [-1.93, 7.73, 18.57], [7.73, 7.73, 19.89], [-3.85, 7.73, 19.93], [-3.81, 9.65, 21.29], [-3.81, 5.8, 21.28], [1.91, 1.99, 22.51], [1.91, 13.47, 22.51], [-6.15, 7.73, 23.73], [-1.97, 7.73, 24.28], [-4.18, 7.73, 24.76], [-1.93, 13.52, 7.6], [1.93, 7.48, 7.58], [5.8, 7.98, 7.58], [-3.86, 11.59, 8.98], [3.86, 7.72, 8.99], [3.85, 9.66, 10.37], [3.88, 5.79, 10.38], [1.93, 9.66, 11.75], [1.93, 5.79, 11.73], [1.93, 7.73, 13.1], [5.8, 7.73, 13.1], [0.0, 7.73, 14.47], [3.86, 7.73, 14.47], [3.86, 9.66, 15.83], [3.86, 5.8, 15.83], [-1.93, 13.52, 17.2], [1.93, 5.8, 17.2], [1.93, 7.73, 18.57], [5.8, 7.73, 18.57], [0.0, 7.72, 20.02], [3.85, 7.73, 19.93], [3.81, 9.66, 21.29], [3.81, 5.8, 21.29], [1.97, 9.67, 22.84], [1.98, 5.78, 22.84], [1.97, 7.73, 24.28], [6.15, 7.72, 23.74], [4.18, 7.73, 24.76], [1.94, 9.66, 7.6], [-1.93, 11.34, 7.58], [1.93, 11.84, 7.58], [0.0, 7.73, 8.98], [-0.0, 11.59, 8.99], [-0.02, 13.52, 10.37], [0.02, 9.66, 10.38], [-1.93, 13.52, 11.75], [-1.93, 9.66, 11.73], [-1.93, 11.59, 13.1], [1.93, 11.59, 13.1], [3.86, 3.86, 14.47], [-0.0, 11.59, 14.47], [-0.0, 13.52, 15.83], [0.0, 9.66, 15.83], [1.93, 9.66, 17.2], [-1.93, 9.66, 17.2], [-1.93, 11.59, 18.57], [1.93, 11.59, 18.57], [3.86, 3.86, 19.94], [0.0, 11.49, 19.93], [0.0, 13.47, 21.14], [-0.0, 9.64, 21.44], [-1.91, 13.47, 22.51], [-1.98, 9.67, 22.84], [-2.15, 11.73, 24.09], [2.14, 11.74, 24.09], [-0.0, 12.1, 24.67], [-0.01, 0.01, 42.64], [5.15, 7.73, 42.82], [5.15, 7.73, 40.21], [-2.58, 2.58, 40.12], [2.57, 7.73, 37.55], [5.15, 7.73, 37.55], [5.15, 7.73, 34.95], [5.15, 5.16, 34.95], [2.57, 7.73, 32.34], [5.15, 7.73, 32.34], [5.16, 7.73, 29.76], [2.59, 7.73, 29.79], [2.41, 7.73, 27.2], [4.96, 7.73, 26.93], [2.57, 2.58, 42.64], [-0.0, 2.58, 42.82], [-0.0, 2.58, 40.21], [-0.0, 5.16, 40.12], [-2.58, 2.58, 37.55], [-0.0, 2.58, 37.55], [-0.0, 2.58, 34.95], [-0.0, 0.01, 34.95], [-2.58, 2.58, 32.34], [-0.0, 2.58, 32.34], [-0.0, 2.5, 29.82], [-2.54, 2.55, 29.65], [-2.64, 2.7, 27.03], [-0.0, 2.46, 26.79], [5.15, 5.16, 42.64], [2.57, 5.16, 42.82], [2.57, 5.16, 40.21], [2.57, 7.73, 40.12], [-0.0, 5.16, 37.55], [2.57, 5.16, 37.55], [2.57, 5.16, 34.95], [2.57, 2.58, 34.95], [-0.0, 5.16, 32.34], [2.57, 5.16, 32.34], [2.59, 5.16, 29.73], [-0.0, 5.08, 29.8], [-0.0, 5.27, 27.38], [2.52, 5.18, 27.19], [-5.16, 5.16, 42.64], [-0.0, 12.88, 42.82], [-0.0, 12.88, 40.21], [-0.0, 0.01, 40.12], [5.15, 5.16, 37.55], [-0.0, 12.89, 37.55], [-0.0, 12.89, 34.95], [-0.0, 10.31, 34.95], [5.15, 5.16, 32.34], [-0.0, 12.89, 32.34], [-0.0, 12.96, 29.82], [5.18, 5.19, 29.65], [-2.65, 12.76, 27.03], [-0.0, 12.99, 26.79], [-2.58, 7.73, 42.64], [-5.16, 7.73, 42.82], [-5.15, 7.73, 40.21], [2.57, 2.58, 40.12], [-0.0, 0.01, 37.55], [-5.16, 7.73, 37.55], [-5.16, 7.73, 34.95], [-5.16, 5.16, 34.95], [-0.0, 0.01, 32.34], [-5.16, 7.73, 32.34], [-5.17, 7.73, 29.77], [-0.0, 0.01, 29.68], [0.0, 0.0, 25.85], [-4.97, 7.73, 26.92], [-0.01, 10.31, 42.64], [-2.58, 10.31, 42.82], [-2.58, 10.31, 40.21], [5.15, 5.16, 40.12], [2.57, 2.58, 37.55], [-2.58, 10.31, 37.55], [-2.58, 10.31, 34.95], [-2.58, 7.73, 34.95], [2.57, 2.58, 32.34], [-2.58, 10.31, 32.34], [-2.6, 10.31, 29.73], [2.54, 2.55, 29.65], [2.64, 2.7, 27.02], [-2.53, 10.28, 27.19], [-2.58, 2.58, 42.64], [2.57, 10.31, 42.82], [2.57, 10.31, 40.21], [-5.16, 5.16, 40.12], [-0.0, 10.31, 37.55], [2.57, 10.31, 37.55], [2.57, 10.31, 34.95], [2.57, 7.73, 34.95], [-0.0, 10.31, 32.34], [2.57, 10.31, 32.34], [2.59, 10.31, 29.73], [-0.0, 10.38, 29.8], [-0.0, 10.2, 27.38], [2.52, 10.28, 27.19], [-0.01, 5.16, 42.64], [-2.58, 5.16, 42.82], [-2.58, 5.16, 40.21], [-2.58, 7.73, 40.12], [-5.16, 5.16, 37.55], [-2.58, 5.16, 37.55], [-2.58, 5.16, 34.95], [-2.58, 2.58, 34.95], [-5.16, 5.16, 32.34], [-2.58, 5.16, 32.34], [-2.6, 5.16, 29.73], [2.54, 12.91, 29.65], [2.64, 12.76, 27.03], [-2.52, 5.18, 27.19], [2.57, 7.73, 42.64], [-0.0, 7.73, 42.82], [-0.0, 7.73, 40.21], [-0.0, 10.31, 40.12], [-2.58, 7.73, 37.55], [-0.0, 7.73, 37.55], [-0.0, 7.73, 34.95], [-0.0, 5.16, 34.95], [-2.58, 7.73, 32.34], [-0.0, 7.73, 32.34], [-0.0, 7.73, 29.82], [-2.6, 7.73, 29.78], [-2.42, 7.73, 27.19], [-0.0, 7.73, 27.32]], "relaxed_positions_A": [[-5.79, 9.66, 7.6], [-1.93, 3.62, 7.58], [1.93, 4.12, 7.58], [-7.73, 7.73, 8.98], [-0.0, 3.86, 8.99], [-0.02, 5.79, 10.37], [0.02, 1.93, 10.38], [-1.93, 5.8, 11.75], [5.8, 9.66, 11.73], [-1.93, 3.86, 13.1], [1.93, 3.86, 13.1], [-3.86, 3.86, 14.47], [0.0, 3.86, 14.47], [0.0, 5.8, 15.83], [0.0, 1.93, 15.83], [1.93, 1.93, 17.2], [-1.93, 1.93, 17.2], [-1.93, 3.86, 18.57], [1.93, 3.86, 18.57], [3.86, 11.59, 19.93], [-0.0, 3.96, 19.93], [-0.0, 5.81, 21.46], [-0.0, 1.99, 21.16], [-1.98, 5.77, 22.84], [-1.92, 1.98, 22.51], [-2.15, 3.7, 24.11], [2.15, 3.7, 24.11], [-0.0, 3.31, 24.67], [-1.93, 5.8, 7.6], [-5.79, 7.48, 7.58], [-1.93, 7.98, 7.58], [-3.86, 3.86, 8.98], [-3.86, 7.72, 8.99], [-3.88, 9.66, 10.37], [-3.85, 5.79, 10.38], [-5.79, 9.66, 11.75], [1.93, 13.52, 11.73], [-5.8, 7.73, 13.1], [-1.93, 7.73, 13.1], [-7.73, 7.73, 14.47], [-3.86, 7.73, 14.47], [-3.86, 9.66, 15.83], [-3.86, 5.8, 15.83], [-1.93, 5.8, 17.2], [-5.8, 5.8, 17.2], [-5.8, 7.73, 18.57], [-1.93, 7.73, 18.57], [7.73, 7.73, 19.89], [-3.85, 7.73, 19.93], [-3.8, 9.66, 21.29], [-3.8, 5.8, 21.29], [1.92, 1.98, 22.51], [1.92, 13.47, 22.51], [-6.15, 7.73, 23.74], [-1.96, 7.73, 24.29], [-4.18, 7.73, 24.75], [-1.93, 13.52, 7.6], [1.93, 7.48, 7.58], [5.8, 7.98, 7.58], [-3.86, 11.59, 8.98], [3.86, 7.72, 8.99], [3.85, 9.66, 10.37], [3.88, 5.79, 10.38], [1.93, 9.66, 11.75], [1.93, 5.79, 11.73], [1.93, 7.73, 13.1], [5.8, 7.73, 13.1], [0.0, 7.73, 14.47], [3.86, 7.73, 14.47], [3.86, 9.66, 15.83], [3.86, 5.8, 15.83], [-1.93, 13.52, 17.2], [1.93, 5.8, 17.2], [1.93, 7.73, 18.57], [5.8, 7.73, 18.57], [-0.0, 7.73, 20.02], [3.85, 7.73, 19.93], [3.8, 9.66, 21.29], [3.8, 5.8, 21.29], [1.98, 9.68, 22.84], [1.98, 5.77, 22.84], [1.96, 7.73, 24.29], [6.15, 7.73, 23.74], [4.17, 7.73, 24.75], [1.94, 9.66, 7.6], [-1.93, 11.34, 7.58], [1.93, 11.84, 7.58], [0.0, 7.73, 8.98], [-0.0, 11.59, 8.99], [-0.02, 13.52, 10.37], [0.02, 9.66, 10.38], [-1.93, 13.52, 11.75], [-1.93, 9.66, 11.73], [-1.93, 11.59, 13.1], [1.93, 11.59, 13.1], [3.86, 3.86, 14.47], [0.0, 11.59, 14.47], [0.0, 13.52, 15.83], [0.0, 9.66, 15.83], [1.93, 9.66, 17.2], [-1.93, 9.66, 17.2], [-1.93, 11.59, 18.57], [1.93, 11.59, 18.57], [3.86, 3.86, 19.93], [-0.0, 11.49, 19.93], [-0.0, 13.47, 21.15], [-0.0, 9.65, 21.46], [-1.92, 13.47, 22.51], [-1.98, 9.68, 22.84], [-2.15, 11.75, 24.11], [2.15, 11.75, 24.11], [-0.0, 12.14, 24.67], [-0.0, 0.0, 42.66], [5.15, 7.73, 42.85], [5.15, 7.73, 40.23], [-2.58, 2.58, 40.15], [2.57, 7.73, 37.57], [5.15, 7.73, 37.57], [5.15, 7.73, 34.97], [5.15, 5.16, 34.97], [2.57, 7.73, 32.37], [5.15, 7.73, 32.37], [5.16, 7.73, 29.76], [2.59, 7.73, 29.81], [2.41, 7.73, 27.18], [4.95, 7.73, 26.93], [2.57, 2.58, 42.66], [-0.0, 2.58, 42.85], [-0.0, 2.58, 40.23], [-0.0, 5.15, 40.15], [-2.58, 2.58, 37.57], [-0.0, 2.58, 37.57], [-0.0, 2.58, 34.97], [-0.0, 0.0, 34.97], [-2.58, 2.58, 32.37], [-0.0, 2.58, 32.37], [-0.0, 2.51, 29.83], [-2.54, 2.55, 29.68], [-2.64, 2.7, 27.0], [-0.0, 2.45, 26.81], [5.15, 5.15, 42.66], [2.57, 5.15, 42.85], [2.57, 5.15, 40.23], [2.57, 7.73, 40.15], [-0.0, 5.16, 37.57], [2.57, 5.16, 37.57], [2.57, 5.16, 34.97], [2.57, 2.58, 34.97], [-0.0, 5.16, 32.37], [2.57, 5.16, 32.37], [2.6, 5.16, 29.74], [-0.0, 5.08, 29.82], [-0.0, 5.26, 27.38], [2.52, 5.18, 27.2], [-5.16, 5.15, 42.66], [-0.0, 12.88, 42.85], [-0.0, 12.88, 40.23], [-0.0, 0.0, 40.15], [5.15, 5.16, 37.57], [-0.0, 12.88, 37.57], [-0.0, 12.88, 34.97], [-0.0, 10.31, 34.97], [5.15, 5.16, 32.37], [-0.0, 12.88, 32.37], [-0.0, 12.96, 29.83], [5.18, 5.18, 29.68], [-2.64, 12.76, 27.0], [-0.0, 13.01, 26.81], [-2.58, 7.73, 42.66], [-5.15, 7.73, 42.85], [-5.15, 7.73, 40.23], [2.57, 2.58, 40.15], [-0.0, 0.0, 37.57], [-5.15, 7.73, 37.57], [-5.15, 7.73, 34.97], [-5.15, 5.16, 34.97], [-0.0, 0.0, 32.37], [-5.15, 7.73, 32.37], [-5.16, 7.73, 29.76], [-0.0, 0.0, 29.72], [0.0, 0.0, 25.84], [-4.96, 7.73, 26.93], [-0.0, 10.31, 42.66], [-2.58, 10.3, 42.85], [-2.58, 10.31, 40.23], [5.15, 5.15, 40.15], [2.57, 2.58, 37.57], [-2.58, 10.31, 37.57], [-2.58, 10.31, 34.97], [-2.58, 7.73, 34.97], [2.57, 2.58, 32.37], [-2.58, 10.31, 32.37], [-2.6, 10.3, 29.74], [2.54, 2.55, 29.68], [2.64, 2.7, 27.0], [-2.52, 10.28, 27.21], [-2.58, 2.58, 42.66], [2.57, 10.3, 42.85], [2.57, 10.31, 40.23], [-5.15, 5.15, 40.15], [-0.0, 10.31, 37.57], [2.57, 10.31, 37.57], [2.57, 10.31, 34.97], [2.57, 7.73, 34.97], [-0.0, 10.31, 32.37], [2.57, 10.31, 32.37], [2.6, 10.3, 29.74], [-0.0, 10.38, 29.82], [-0.0, 10.2, 27.38], [2.52, 10.28, 27.21], [-0.0, 5.15, 42.66], [-2.58, 5.15, 42.85], [-2.58, 5.15, 40.23], [-2.58, 7.73, 40.15], [-5.15, 5.16, 37.57], [-2.58, 5.16, 37.57], [-2.58, 5.16, 34.97], [-2.58, 2.58, 34.97], [-5.15, 5.16, 32.37], [-2.58, 5.16, 32.37], [-2.6, 5.16, 29.74], [2.54, 12.91, 29.68], [2.64, 12.76, 27.0], [-2.52, 5.18, 27.2], [2.57, 7.73, 42.66], [-0.0, 7.73, 42.85], [-0.0, 7.73, 40.23], [-0.0, 10.3, 40.15], [-2.58, 7.73, 37.57], [-0.0, 7.73, 37.57], [-0.0, 7.73, 34.97], [-0.0, 5.16, 34.97], [-2.58, 7.73, 32.37], [-0.0, 7.73, 32.37], [-0.0, 7.73, 29.83], [-2.59, 7.73, 29.81], [-2.41, 7.73, 27.18], [-0.0, 7.73, 27.35]], "largest_force_eV_per_A": 0.057}, "notes_on_the_results": {"warnings": ["AlP's bare levels, and so the dipole, are those of its partly filled plane, and may be far from a real surface's. So may the line-up, where the crystals hardly bond.", "The joined cell has rearranged, moving an atom of Mg in MgS by 1.3 Å, and another search could end elsewhere.", "Alone, the slab of AlP has rearranged, moving an atom of Al by 1.3 Å. Its bare levels are that slab's, and the work is measured against it."]}, "run_times": ["structure search with the learned potential PET-MAD and D3 (238 atoms): 575 s on 16 vCPUs (AMD EPYC).", "r²SCAN+rVV10 potentials and edges of a bulk crystal in our DFT code, 2 runs (2 atoms): 3 to 12 s each on 16 vCPUs (AMD EPYC).", "HSE06 band edges of a bulk crystal in our DFT code, 2 runs (2 atoms): 4 s each on 16 vCPUs (AMD EPYC).", "r²SCAN+rVV10 relaxation of a slab in our DFT code, 5 runs (112 to 238 atoms): 52 to 484 s each on 16 vCPUs (AMD EPYC, Intel Xeon).", "r²SCAN+rVV10 single point of a slab in our DFT code, 5 runs (112 to 238 atoms): 25 to 186 s each on 16 vCPUs (AMD EPYC)."]}